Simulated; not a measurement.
{"formula": "Fr2TlCuF6", "space_group": "Fm-3m", "property": "Bader charges", "method": {"name": "r²SCAN, with Bader's analysis of the density", "program": "our DFT code", "known_error": "In our tests on over 100 crystals, our DFT code's and VASP's mean charges of an element differed by 0.01 e in the median, and by about 0.3 e at most, in perchlorates, where our DFT code's match a calculation with all the electrons."}, "notes": ["A Bader charge is not an oxidation state: in a salt it's usually smaller, and in an alloy it also counts how the atoms share the space.", "Our own script averages the atoms' charges, and gives any maximum of the density on a bond between two like atoms of a non-metal or metalloid to those atoms.", "The values leave out spin–orbit coupling.", "The remaining notes are on the crystal's structure and ground state.", "Nearly all the compounds of Fr from which the hull is built are copies of like elements' compounds, so a missing competing phase is likelier than usual.", "r²SCAN can choose the wrong magnetic order, or give one to a crystal that really has none."], "caution": "The crystal's structure or ground state is in some doubt; see the notes after the results.", "values": {"mean_charges_e": {"Fr": 0.93, "Tl": 0.95, "Cu": 1.69, "F": -0.75}, "mean_basin_volumes_Å3": {"Fr": 36.1, "Tl": 25.1, "Cu": 7.2, "F": 14.3}}, "structure": {"cell": {"a": 9.133}, "sites": [["Fr", "8c", 0.25, 0.25, 0.25], ["Tl", "4a", 0, 0, 0], ["Cu", "4b", 0.5, 0.5, 0.5], ["F", "24e", 0.2898, 0, 0]], "relaxed_in": "r²SCAN", "starting_structure": "a guess, made by putting other elements into another crystal's structure, with its cell estimated from like compounds, by learned potentials and a fit to DFT's volumes"}, "ground_state": {"method": "r²SCAN", "program": "our DFT code", "energy_above_hull_meV_per_atom": 27, "magnetic_order": "antiferromagnetic"}, "notes_on_the_results": {"notes": ["The remaining notes are on the crystal's structure and ground state.", "Without a U, the gap in r²SCAN of a compound with moments on an open d shell can be several times too narrow."]}, "run_times": {"this_property": ["Our DFT code, r²SCAN single point with Bader charges (20 atoms, 108 k-points, spin-polarised): 24 s on 16 vCPUs (Intel Xeon)."]}}